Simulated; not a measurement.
{"material": "P6₃/mmc ZrNi₃(10-11) on R-3m Th₃N₄(0001)", "family": "metals on semiconductors and insulators", "design": {"substrate": "Th3N4", "film": "ZrNi3", "fit": 1}, "method": "One abrupt interface between two stoichiometric slabs in vacuum, at 0 K, with the film strained to the substrate. Indices are on the axes of each space group's standard setting. Each crystal was relaxed beforehand in r²SCAN+rVV10 in VASP. The learned potential PET-MAD ranked its faces and endings, and with D3 chose the arrangement, and but for magnetic metals and some other magnets set the film's thinning and inner displacements and each slab's far face, which DFT holds as they are. r²SCAN+rVV10 in our DFT code (PAW, 480 eV, dipole correction) relaxed up to 6 Å on each side of the interface, and the same atoms of each slab alone, for up to three pairs of endings. The values are those of the pair with the highest work of separation less the cost of its two cuts, which is the potential's less what the bare slabs gain in DFT. Band edges are those of the unstrained bulk crystals in HSE06, plus any spin–orbit shift from r²SCAN in VASP, lined up by the atoms' potentials in each slab's middle, and followed to the interface along any field there.", "check_against_measurements": {"summary": "The barriers were compared with published measurements on 249 pairs, whatever face was measured and with a pair's two barriers related by its measured gap, and were 0.45 eV off for electrons and 0.53 for holes (root mean square), with the largest misses on wide gaps. Their differences between two substrates under one metal beat predicting none, though for electrons only narrowly without the gaps of over 5 eV, but those between two metals on one substrate didn't: they were 0.44 eV off against 0.38, though 70% of those measured at 0.2 eV or more had the right sign. The works were compared with those of 62 pairs, mostly from liquid drops on ceramics or glass and then raised by 28% (the median by which the solid metals' calculated surface energies exceed their liquids' measured surface tensions), and were 0.76 J/m² too high on average, most of all on nitrides, SiC and diamond, and their differences were worse than predicting none (1.04 against 0.54 J/m²). The dipole is unchecked. Where two metals' barriers were calculated to differ by 0.65 eV or more, the measured difference was typically a third of that, so a ranking of metals is the calculation's, and may not hold in real contacts. The 25 electron barriers that were calculated at 0.6 eV or less, with 1.5 eV or more for holes, were 0.5 eV too low on average. About a fifth of the library was added after this comparison: most of its magnets, ordered alloys and semimetals, every crystal of over 24 atoms, and those with Pr, Nd or a noble gas. Eleven electron barriers with those metals, seven of them Cr's, were then 0.77 eV off, or 0.43 without Cr on BN, which was 2.2 eV too low. Three more were stopped unfinished.", "properties": {"electron barrier": {"bar": "missed, with an error in a change of substrate of 0.63 eV, against a bar of 0.40 and 1.31 for predicting no change", "least_change_taken_as_resolved": "0.65 eV"}, "hole barrier": {"bar": "missed, with an error in a change of substrate of 0.80 eV, against a bar of 0.40 and 1.71 for predicting no change", "least_change_taken_as_resolved": "0.8 eV"}}, "failed": {"a barrier's change between two metals on one substrate": "an error of 0.44 eV, against a bar of 0.40 and 0.38 for predicting no change", "work of separation": "an error in a change of 1.04 J/m², against a bar of 0.45 and 0.54 for predicting no change"}}, "known_limit": "Against measurements of liquid metals on crystals with a gap, this method's works of separation did worse than predicting no change. They are those of ideal, clean faces, and can be many times the measured ones, above all on diamond, SiC and nitrides. Our DFT code often warns that a k-mesh, which is shifted off Γ, lacks the crystal's symmetry. For 107 bulk crystals with that warning, the HSE06 gaps were within 0.1 eV of VASP's. Its effect on the slabs is untested.", "warnings": ["Nothing tests how far the two crystals would react in time, or whether this interface could be grown. Other faces, endings or oxygen contents can give very different values."], "substrate": {"formula": "Th3N4", "space_group": "R-3m", "lattice_lengths_A": [3.872, 3.872, 27.299], "face": "(0001)", "cells_in_the_ending": 1, "outer_planes_before_relaxing": "N, Th at 0.6 Å, N at 2.4 Å", "on_the_relaxed_bare_face": "each element's outermost atom lies at a depth of 0.0 Å for N and 0.5 Å for Th", "hse06_gap_eV": 2.23, "r2scan_rvv10_gap_without_spin_orbit_coupling_eV": 1.74, "spin_orbit_coupling_included": true, "bare_ionisation_energy_eV": 4.82, "bare_electron_affinity_eV": 2.59}, "film": {"formula": "ZrNi3", "space_group": "P6_3/mmc", "lattice_lengths_A": [5.248, 5.248, 4.263], "face": "(10-11)", "cells_in_the_ending": 1, "outer_planes_before_relaxing": "Ni₂, ZrNi at 1.0 Å, ZrNi at 1.5 Å, Ni₂ at 2.5 Å", "on_the_relaxed_bare_face": "each element's outermost atom lies at a depth of 0.0 Å for Ni and 0.8 Å for Zr", "note": "The lattice lengths are the unstrained crystal's, and the bare levels the strained film's.", "bare_work_function_eV": 4.42}, "fit": "2 cells of ZrNi₃(10-11) on 5 of Th₃N₄(0001), with [11-2-3] along [10-10], in 64.9 Å² and 134 atoms; the film is strained by +3.3% and −3.9% in the plane and +0.4% along its normal", "values": {"electron_barrier_eV": 0.57, "hole_barrier_eV": 1.66, "work_of_separation_J_per_m2": 2.48, "shortest_distance_across_A": 1.93, "interface_dipole_eV": 1.26}, "standard_errors": {"work_of_separation_J_per_m2": 0.06, "electron_barrier_eV": 0.1, "hole_barrier_eV": 0.1, "interface_dipole_eV": 0.03, "shortest_distance_across_A": 0.03}, "definitions": {"electron_barrier_eV": "The substrate's conduction edge less the Fermi level.", "hole_barrier_eV": "The Fermi level less the substrate's valence edge.", "work_of_separation_J_per_m2": "The energy to part the interface into two relaxed slabs, with the film still strained.", "shortest_distance_across_A": "The shortest distance between an atom of the substrate and one of the film.", "interface_dipole_eV": "How far joining raises the film's levels against the substrate's, from where a common vacuum level puts them.", "standard_errors": "Rough allowances for tied endings, a field in a slab, charge in r²SCAN's bands or a semimetal's gap on the k-mesh. They aren't statistical, and leave out the method's own error."}, "search": ["the learned potential PET-MAD, with D3's dispersion, relaxed 48 placings of 3 pairs of endings, and has a work of separation of 2.69 J/m² for this one", "Th₃N₄ ends, before relaxing and in one cell of its face, in N, Th at 0.6 Å, N at 2.4 Å", "ZrNi₃ ends, before relaxing and in one cell of its face, in Ni₂, ZrNi at 1.0 Å, ZrNi at 1.5 Å, Ni₂ at 2.5 Å"], "other_endings": ["in the same DFT with ZrNi₃ ending in Ni₂, Ni₂ at 0.6 Å, ZrNi at 1.6 Å, ZrNi at 2.1 Å, which ranks 0.01 J/m² behind: electron barrier 0.78 eV, hole barrier 1.46 eV, dipole +1.32 eV and work of separation 2.59 J/m², with a bare work function of 4.68 eV for ZrNi₃ and Ni–N nearest across (its joined cell's furthest atom, of Ni, moved 0.96 Å)", "in the same DFT with ZrNi₃ ending in ZrNi, ZrNi at 0.5 Å, Ni₂ at 1.5 Å, Ni₂ at 2.1 Å, which ranks 0.38 J/m² behind: electron barrier 0.45 eV, hole barrier 1.78 eV, dipole +0.81 eV and work of separation 2.23 J/m², with a bare work function of 3.85 eV for ZrNi₃ and Ni–N nearest across (its joined cell's furthest atom, of Ni, moved 1.21 Å; less sure, for a rearranged joined cell)", "another pair of endings ties with the first, in this ranking or in the potential's alone, so its values could have come first"], "bonding": "shortest distance across 1.93 Å (Ni–N, the film's atom first); contacts within 1.17 times their covalent radii and 0.7 Å of both atoms' shortest: Ni–N 7.7 per nm² at 1.93–2.09 Å, Zr–N 6.2 per nm² at 2.20–2.40 Å, Ni–Th 6.2 per nm² at 2.62–3.65 Å", "structure": {"cell_A": [[0.0, 6.707, 0.0], [-9.68, -3.353, 0.0], [0.0, 0.0, 43.2]], "symbols": "N Th N Th N Th N N Th N Th N Th N N Th N Th N Th N N Th N Th N Th N N Th N Th N Th N N Th N Th N Th N N Th N Th N Th N N Th N Th N Th N N Th N Th N Th N N Th N Th N Th N Ni Ni Zr Ni Ni Zr Ni Ni Ni Ni Zr Ni Ni Zr Ni Ni Ni Ni Zr Ni Ni Zr Ni Ni Ni Ni Zr Ni Ni Zr Ni Ni Ni Ni Zr Ni Ni Zr Ni Ni Ni Ni Zr Ni Ni Zr Ni Ni Ni Ni Zr Ni Ni Zr Ni Ni Ni Ni Zr Ni Ni Zr Ni Ni", "substrate_atoms": 70, "positions_from_the_learned_potential_A": [[-5.82, 1.1, 6.99], [-7.76, 2.22, 7.56], [-5.8, 3.35, 9.39], [-5.82, 1.11, 10.6], [-7.74, 2.24, 11.78], [-5.81, 3.35, 13.62], [-5.81, 1.12, 14.2], [-5.81, 3.35, 16.07], [-5.81, 1.12, 16.65], [-7.74, 2.24, 18.49], [-7.79, 0.14, 19.67], [-5.97, 1.28, 21.07], [-7.75, 2.42, 22.67], [-7.61, -0.43, 23.44], [-1.95, 1.1, 6.99], [-3.89, 2.22, 7.56], [-1.93, 3.35, 9.39], [-1.95, 1.11, 10.6], [-3.87, 2.24, 11.78], [-1.94, 3.35, 13.62], [-1.94, 1.12, 14.2], [-1.94, 3.35, 16.07], [-1.94, 1.12, 16.65], [-3.87, 2.24, 18.49], [-3.8, -0.05, 19.56], [-1.96, 1.08, 20.78], [-4.05, 2.31, 22.73], [-3.83, 0.05, 23.12], [-3.89, 4.46, 6.99], [-5.82, -1.13, 7.56], [-3.87, -0.0, 9.39], [-3.89, 4.46, 10.6], [-5.81, -1.12, 11.78], [-3.87, -0.0, 13.62], [-3.87, 4.47, 14.2], [-3.87, -0.0, 16.07], [-3.87, 4.47, 16.65], [-5.81, -1.12, 18.49], [-5.84, 3.36, 19.6], [-3.92, 4.39, 20.88], [-5.73, -1.09, 22.37], [-5.82, 3.73, 23.97], [-7.76, -2.25, 6.99], [-0.02, 2.22, 7.56], [-7.74, -0.0, 9.39], [-7.76, -2.25, 10.6], [-9.68, -1.12, 11.78], [-7.74, -0.0, 13.62], [-7.74, -2.24, 14.2], [-7.74, -0.0, 16.07], [-7.74, -2.24, 16.65], [-0.0, 2.24, 18.49], [-9.64, -3.29, 19.62], [-7.69, -2.41, 21.03], [-0.05, 2.35, 22.8], [-0.1, 0.15, 23.55], [-0.02, 4.46, 6.99], [-1.95, 5.57, 7.56], [-9.67, 3.35, 9.39], [-0.01, 4.46, 10.6], [-1.94, 5.59, 11.78], [-0.0, -0.0, 13.62], [-9.68, 1.12, 14.2], [-0.0, 6.71, 16.07], [-0.0, 4.47, 16.65], [-1.94, 5.59, 18.49], [-2.06, 3.23, 19.64], [-9.42, 1.29, 21.12], [-1.86, 5.63, 22.4], [-2.11, 3.38, 23.22], [-8.67, -1.62, 36.21], [-6.33, 4.28, 36.2], [-9.14, 0.77, 35.37], [-1.97, 4.73, 35.17], [-8.12, 3.17, 34.83], [-0.92, 0.5, 34.92], [-6.19, -2.14, 33.79], [-8.56, -1.3, 33.81], [-2.72, -0.63, 33.27], [-0.43, 5.28, 33.25], [-8.03, 3.43, 32.24], [-0.81, 0.82, 32.21], [-2.15, 4.21, 31.81], [-9.44, -0.06, 31.71], [-0.25, 5.67, 30.73], [-2.52, -0.24, 30.75], [-6.41, 3.78, 30.15], [-8.98, -2.05, 30.12], [-2.07, 4.47, 29.16], [-9.37, 0.17, 29.04], [-1.02, 0.23, 28.64], [-8.31, 2.65, 28.68], [-8.78, -1.7, 27.59], [-6.24, 4.17, 27.63], [-0.48, 4.9, 27.09], [-2.98, -0.99, 27.03], [-0.87, 0.58, 25.85], [-8.21, 2.87, 26.18], [-9.53, -0.3, 25.76], [-7.22, -1.56, 25.36], [-2.97, -0.51, 24.75], [-0.15, 5.22, 24.65], [-3.83, 3.41, 36.21], [-1.49, 2.61, 36.2], [-4.3, -0.91, 35.37], [-6.81, -0.3, 35.17], [-3.28, 1.49, 34.83], [-5.76, 2.18, 34.92], [-1.35, 2.89, 33.79], [-3.72, 3.73, 33.81], [-7.56, 1.05, 33.27], [-5.27, 0.25, 33.25], [-3.19, 1.75, 32.24], [-5.65, 2.5, 32.21], [-6.99, -0.82, 31.81], [-4.6, 4.97, 31.71], [-5.09, 0.64, 30.73], [-7.36, 1.44, 30.75], [-1.57, 2.1, 30.15], [-4.14, 2.98, 30.12], [-6.89, -0.56, 29.17], [-4.52, -1.48, 29.03], [-5.85, 1.91, 28.65], [-3.48, 0.99, 28.63], [-3.93, 3.4, 27.56], [-1.42, 2.48, 27.61], [-5.33, -0.19, 27.01], [-7.78, 0.64, 27.12], [-5.75, 2.35, 25.88], [-3.36, 1.38, 26.11], [-4.7, 4.68, 25.5], [-2.25, 3.7, 25.36], [-7.64, 0.89, 24.77], [-5.13, 0.3, 24.67]], "relaxed_positions_A": [[-5.82, 1.1, 6.99], [-7.76, 2.22, 7.56], [-5.8, 3.35, 9.39], [-5.82, 1.11, 10.6], [-7.74, 2.24, 11.78], [-5.81, 3.35, 13.62], [-5.81, 1.12, 14.2], [-5.81, 3.35, 16.07], [-5.81, 1.12, 16.65], [-7.74, 2.24, 18.49], [-7.76, 0.05, 19.87], [-5.63, 1.25, 20.88], [-7.69, 2.4, 22.77], [-7.71, 0.04, 22.49], [-1.95, 1.1, 6.99], [-3.89, 2.22, 7.56], [-1.93, 3.35, 9.39], [-1.95, 1.11, 10.6], [-3.87, 2.24, 11.78], [-1.94, 3.35, 13.62], [-1.94, 1.12, 14.2], [-1.94, 3.35, 16.07], [-1.94, 1.12, 16.65], [-3.87, 2.24, 18.49], [-3.87, 0.04, 19.64], [-1.91, 1.09, 20.86], [-4.02, 2.24, 22.72], [-3.77, 0.02, 23.22], [-3.89, 4.46, 6.99], [-5.82, -1.13, 7.56], [-3.87, -0.0, 9.39], [-3.89, 4.46, 10.6], [-5.81, -1.12, 11.78], [-3.87, 0.0, 13.62], [-3.87, 4.47, 14.2], [-3.87, 0.0, 16.07], [-3.87, 4.47, 16.65], [-5.81, -1.12, 18.49], [-5.81, 3.35, 19.62], [-3.94, 4.42, 20.98], [-5.73, -1.16, 22.53], [-5.93, 3.61, 24.12], [-7.76, -2.25, 6.99], [-0.02, 2.22, 7.56], [-7.74, -0.0, 9.39], [-7.76, -2.25, 10.6], [-9.68, -1.12, 11.78], [-7.74, 0.0, 13.62], [-7.74, -2.24, 14.2], [-7.74, 0.0, 16.07], [-7.74, -2.24, 16.65], [0.0, 2.24, 18.49], [-9.66, -3.35, 19.63], [-7.72, -2.48, 20.97], [-0.03, 2.26, 22.82], [-0.04, 0.0, 23.59], [-0.02, 4.46, 6.99], [-1.95, 5.57, 7.56], [-9.67, 3.35, 9.39], [-0.01, 4.46, 10.6], [-1.94, 5.59, 11.78], [0.0, 0.0, 13.62], [-9.68, 1.12, 14.2], [0.0, 6.71, 16.07], [0.0, 4.47, 16.65], [-1.94, 5.59, 18.49], [-1.93, 3.32, 19.66], [-9.82, 1.18, 20.84], [-1.87, 5.55, 22.45], [-2.09, 3.26, 23.24], [-8.64, -1.82, 36.26], [-6.3, 4.08, 36.26], [-9.11, 0.57, 35.42], [-1.94, 4.52, 35.23], [-8.09, 2.97, 34.88], [-0.89, 0.3, 34.98], [-6.16, -2.34, 33.84], [-8.53, -1.5, 33.87], [-2.69, -0.83, 33.32], [-0.4, 5.08, 33.3], [-8.0, 3.23, 32.29], [-0.78, 0.62, 32.26], [-2.12, 4.01, 31.87], [-9.41, -0.26, 31.76], [-0.22, 5.47, 30.78], [-2.49, -0.44, 30.8], [-6.38, 3.58, 30.2], [-8.95, -2.25, 30.18], [-2.03, 4.27, 29.21], [-9.33, -0.02, 29.08], [-0.98, 0.03, 28.68], [-8.27, 2.43, 28.74], [-8.78, -1.91, 27.66], [-6.2, 3.95, 27.71], [-0.45, 4.69, 27.12], [-2.96, -1.2, 27.08], [-0.83, 0.39, 25.82], [-8.21, 2.66, 26.26], [-9.48, -0.52, 25.75], [-7.15, -1.78, 25.6], [-2.96, -0.68, 24.83], [-0.03, 4.99, 24.64], [-3.8, 3.21, 36.26], [-1.46, 2.41, 36.26], [-4.27, -1.11, 35.42], [-6.78, -0.5, 35.23], [-3.25, 1.29, 34.88], [-5.73, 1.98, 34.98], [-1.32, 2.69, 33.84], [-3.69, 3.53, 33.87], [-7.53, 0.85, 33.32], [-5.24, 0.05, 33.3], [-3.16, 1.55, 32.29], [-5.62, 2.3, 32.26], [-6.96, -1.02, 31.87], [-4.57, 4.77, 31.76], [-5.06, 0.44, 30.78], [-7.33, 1.24, 30.8], [-1.54, 1.9, 30.2], [-4.11, 2.78, 30.18], [-6.87, -0.75, 29.2], [-4.48, -1.67, 29.1], [-5.81, 1.71, 28.7], [-3.44, 0.8, 28.68], [-3.91, 3.21, 27.61], [-1.38, 2.29, 27.65], [-5.28, -0.4, 27.07], [-7.76, 0.43, 27.06], [-5.78, 2.09, 25.92], [-3.32, 1.23, 26.16], [-4.65, 4.43, 25.54], [-2.2, 3.54, 25.42], [-7.6, 0.42, 24.55], [-5.08, 0.11, 24.73]], "largest_force_eV_per_A": 0.073}, "run_times": ["structure search with the learned potential PET-MAD and D3 (134 atoms): 281 s on 16 vCPUs (AMD EPYC).", "r²SCAN+rVV10 potentials and edges of a bulk crystal in our DFT code (7 atoms): 6 s on 16 vCPUs (AMD EPYC).", "HSE06 band edges of a bulk crystal in our DFT code (7 atoms): 7 s on 16 vCPUs (AMD EPYC).", "r²SCAN+rVV10 relaxation of a slab in our DFT code, 7 runs (64 to 134 atoms): 70 to 1,358 s each on 16 vCPUs (AMD EPYC, Intel Xeon).", "r²SCAN+rVV10 single point of a slab in our DFT code, 3 runs (134 atoms): 4,903 to 12,253 s each on 16 vCPUs (AMD EPYC, Intel Xeon).", "r²SCAN+rVV10 single point of a slab in our DFT code, 4 runs (64 to 70 atoms): 100 to 160 s each on 16 vCPUs (AMD EPYC)."]}